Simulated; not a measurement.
{"formula": "Fr2KPbF6", "space_group": "Fm-3m", "property": "magnetic ground state among collinear orders", "method": {"name": "r²SCAN", "program": "dft", "known_error": "On insulators without a U in our tests, it told rightly whether a magnet has a net moment or is an antiferromagnet in 124 of 135, missed measured ordered moments by 0.4 μB on average, and gave an order to 9 of 22 that really have none."}, "notes": ["The moments are spins alone, and a site's is that within a sphere whose radius is about 0.4 of its atom's shortest bond.", "The values with spin–orbit coupling rest on a further run, with no atom moved and the spins started along c. All the others leave it out.", "Nearly all the compounds of Fr from which the hull is built are copies of like elements' compounds, so a missing competing phase is likelier than usual."], "caution": "Some of these results are doubtful; see the notes after them.", "structure": {"cell": {"a": 9.593}, "sites": [["Fr", "8c", 0.25, 0.25, 0.25], ["K", "4a", 0, 0, 0], ["Pb", "4b", 0.5, 0.5, 0.5], ["F", "24e", 0.2665, 0, 0]], "relaxed_in": "r²SCAN", "starting_structure": "a guess, made by putting other elements into another crystal's structure, with its cell estimated from like compounds, by learned potentials and a fit to DFT's volumes"}, "values": {"magnetic_order": "antiferromagnetic", "kind_of_order_is_decided_in_this_method": false, "net_moment_μB_per_formula_unit": 0.0, "site_moments_μB": {"Pb": [0.17, -0.17], "F": [0.1, -0.1]}, "with_spin_orbit": {"sizes_of_spin_moments_μB": {"Pb": 0.17}}, "without_it_on_the_same_k_points": {"sizes_of_spin_moments_μB": {"Pb": 0.17}}, "list_of_orders": [{"order": "the ground state's order (spins opposed in half of the Pb–Pb pairs at 6.78 Å)", "energy_meV_per_magnetic_atom": -0.7}, {"order": "spins opposed in 2/3 of the Pb–Pb pairs at 6.78 Å", "energy_meV_per_magnetic_atom": -0.5}, {"order": "parallel spins", "energy_meV_per_magnetic_atom": 0}, {"order": "no moments", "energy_meV_per_magnetic_atom": 17.8}]}, "ground_state": {"method": "r²SCAN", "program": "dft", "energy_above_hull_meV_per_atom": 16}, "notes_on_the_results": {"notes": ["By their coarse meshes of k-points, the list's energies can be several meV off.", "The magnetic order is undecided, since the lowest states are too close to rank with confidence. One of them has a net moment of 1.0 μB per formula unit, and the values are for another. Spins are parallel out to 3.17 Å, and opposed in half of the F–F pairs at 3.62 Å and in none at 4.48 Å. The spins form (111) layers 1.3 to 3.0 Å apart, three up and three down. With its spins parallel, the net moment is 1.00 μB per formula unit, which counts the spin outside the spheres too.", "This is the lowest state found from four collinear starts. The list's distances and energies, per Pb or F atom, are from rougher runs with fewer k-points, on the structure relaxed from parallel spins. With the full k-points, and relaxed only where that promised a gain, this state lies 0.7 meV per Pb or F atom below parallel spins. Relaxing this order promised next to no gain, so its structure is the one to which the parallel start relaxed. The gap depends on the order: in r²SCAN and on the same k-points, another state, with a net moment of 1.0 μB per formula unit, has a gap that is 0.30 eV narrower. In the list, the state at +17.8 is a metal.", "Where a spin is spread over several atoms, as here, the gap in r²SCAN was typically about half of HSE06's in our tests.", "By the formula's charges, its Pb has a partly filled s shell, so in the real crystal those ions may split into two valences, and have no moments. In our tests the lowest forms of BaBiO₃, SrBiO₃ and BiO₂ had two Bi sites and no moments."]}}